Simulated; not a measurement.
{"reaction": "AlH(CH3)2 + GeH4 → AlH2(CH3) + GeH3CH3", "what": "Exchange of ligands in the gas: CH3 on Al changes places with H on the Ge of GeH4.", "about": "One reaction of two uncharged molecules in the gas. The first is a precursor for atomic layer or chemical vapour deposition, a fragment of one or the product of its earlier exchanges, and the other a co-reactant, etchant, by-product or radical that it may meet. Such reactions run where doses overlap, and are only analogues of those on a surface. The reaction was listed by rule, so the same pair may react faster in another way, and its molecules may never have been made. Each is taken as a monomer, though some, such as BH3 and many of Al's, dimerise. Formulas show which atoms are joined, and no multiple bonds.", "method": {"program": "PySCF 2.15.1, in Gaussian basis sets with density fitting. Elements beyond Kr have scalar-relativistic core potentials, and lighter ones no relativity.", "search": "The learned potential OrbMol-v2 searched each molecule's shapes, conformers and spins. It sought the path from random guesses with the bonds half made, and by drawing the free molecules together, and followed each saddle down on both sides. Isomers of one complex are taken to interconvert freely.", "structures": "The lowest few forms of each molecule and the lowest path's saddles were relaxed in ωB97X-D3(BJ), in def2-TZVP with def2-SVP on C and H. So were that path's intermediates, and the reactants' complex and the deepest one where the potential binds them by over 34 kJ/mol, in one whole spin. That functional also gave the harmonic vibrations (by finite differences), the dipoles, the Mayer bond orders and the Hirshfeld charges, whose free atoms are spherical, spin-restricted Hartree–Fock ones.", "energies": "Single points on those structures in def2-TZVPD, with no counterpoise correction. ωB97M-V is the main method, and each molecule has the spin that is lowest in it. Open shells are unrestricted, and so is a singlet saddle, pair's complex or molecule with a partly filled d shell, where ωB97X-D3(BJ) finds that lower. Those states were tested for stability only in that functional, from which the others start. The d⁰ molecules of Cr, Ru and Os were tested too, unless a doubt says otherwise, but are taken as open shells only where all four functionals prefer that by 8 kJ/mol or more, since exact exchange favours it. Other singlet molecules are restricted and untested. r²SCAN has no exact exchange, and usually puts barriers too low. Spin–orbit coupling is left out, but for the levels of free O, OH and halogen atoms, which are from separate first-order PBE0 runs in our DFT code.", "CCSD(T)": "On restricted Hartree–Fock orbitals with a frozen core, in def2-TZVPP, plus MP2's change on going to def2-QZVPP. It isn't extrapolated to a complete basis. Transition metals' outer s and p shells, and the d shells of Ga to Br and In to I, are correlated in these valence bases with no counterpoise correction, which overbinds their saddles and complexes (by up to 26 kJ/mol, or 39%, in a few tests in MP2).", "thermal_terms": "Ideal gases at 1 bar, of rigid rotors with unscaled harmonic vibrations, each in one conformer. The entropy of modes under about 100 cm⁻¹ is damped by Grimme's formula. All the methods share these terms.", "rates": "Transition-state theory from the free reactants over each saddle, with Eckart's tunnelling. That is in series with their meeting, as hard spheres 5 Å across, and with the products' parting, by detailed balance with such a meeting (or for a single product, with its falling apart at kT/h). They're forward rates, in the limit of high pressure, with any complex in a steady state. An error of 10 kJ/mol changes one eightfold at 300 °C. The shared entropies' error can be tenfold too, and isn't in the spread."}, "known_errors": ["Against measurements on small molecules, ωB97M-V missed three of our five marks. Its reaction enthalpies are off by 7 kJ/mol on average (8%) in 27 cases with no transition metal, which passed, and by 20 (24%) in 14 with one, which missed. Its 16 rates of abstraction are off threefold on average, which passed. Its 12 other rates are off twentyfold, and their changes between like cases by 106%, which missed. The worst are its only two of transition metals: Ti(NMe2)4 with NH3 is ten million times too slow, for no known reason, and Fe(CO)4 with H2, which changes spin, 20,000 times too fast. Its 20 activation energies are off by 7 kJ/mol (42%), which missed. In that order CCSD(T), which lacks that Ti case, is off by 6%, 16%, elevenfold, eightfold and 21%. Four more cases have no calculated rate. Nearly all the rates are of silanes and germanes, and none is of Mo, W, Ru, Rh or Ir, nor of an exchange between centres, a silylation, an addition to an oxo or a transfer of O.", "In 47 random cases with a rate, most of them small, a separate search from other random starts gave one over ten times higher in 1 (2%), by 300,000 times, and over ten times lower in 2.", "DFT refines only the potential's lowest saddle for a stage, unless that fails. "], "molecules": {"AlH(CH3)2": {"spin": "singlet", "reacting_bonds": ["Al–C 1.95 Å, order 1.06"], "charges_e": ["Al +0.55"], "dipole_D": 0.75, "symmetry_number": 2}, "GeH4": {"spin": "singlet", "reacting_bonds": ["Ge–H 1.53 Å, order 0.96"], "charges_e": ["Ge +0.24"], "dipole_D": 0.0, "symmetry_number": 12}, "AlH2(CH3)": {"spin": "singlet", "reacting_bonds": ["Al–H 1.59 Å, order 0.95"], "charges_e": ["Al +0.52"], "dipole_D": 0.82, "symmetry_number": 2}, "GeH3CH3": {"spin": "singlet", "reacting_bonds": ["Ge–C 1.95 Å, order 1.06"], "charges_e": ["Ge +0.28"], "dipole_D": 0.73, "symmetry_number": 3}}, "reaction_enthalpy_at_298_K_kJ_mol": {"ωB97M-V": 17.5, "PW6B95-D3(BJ)": 17.2, "PBE0-D3(BJ)": 17.1, "r²SCAN-D4": 19.8, "CCSD(T)": 14.0, "range": "5.8 kJ/mol, 34% of their mean size", "signs": "agree"}, "of_which_zero_point_kJ_mol": 2.0, "reaction_entropy_at_298_K_J_mol_K": 4.6, "ωB97M-V_reaction_free_energy_at_1_bar_kJ_mol": {"100 °C": 15.5, "200 °C": 14.5, "300 °C": 13.5, "400 °C": 12.5}, "paths": [{"whole_spin": "singlet", "tries": 128, "path": "The lowest found. A lower one may exist.", "stages": [{"saddle_between": "the reactants' complex and the products' complex, by descents on the potential, whose saddle is like this one", "imaginary_mode_cm-1": "393i", "enthalpy_over_the_free_reactants_at_298_K_kJ_mol": {"ωB97M-V": 113.4, "PW6B95-D3(BJ)": 102.7, "PBE0-D3(BJ)": 98.0, "r²SCAN-D4": 98.2, "CCSD(T)": 114.5, "range": "16.5 kJ/mol, 16% of their mean size", "signs": "agree"}, "of_which_zero_point_kJ_mol": 11.8, "entropy_at_298_K_J_mol_K": -158.5, "parting": ["Al–C 2.09 Å, order 0.65", "Ge–H 1.82 Å, order 0.39"], "forming": ["Al–H 1.66 Å, order 0.50", "Ge–C 2.35 Å, order 0.47"], "other_bonds_between_the_two": ["Al–Ge 2.70 Å, order 0.30"], "charge_on_the_first_reactants_atoms_e": -0.04, "structure_Å": "Al 0.00 0.00 0.00; C 1.26 -0.05 1.49; H 0.78 -0.46 2.40; H 1.64 0.95 1.74; H 2.13 -0.70 1.28; C -1.49 1.38 0.51; H -1.27 2.25 1.14; H -2.45 1.53 -0.01; H -1.68 0.55 1.22; H -0.74 -1.24 -0.65; Ge -0.40 2.29 -1.37; H -0.99 1.70 -2.65; H 0.94 3.03 -1.55; H -1.36 3.43 -0.91; H 0.70 0.84 -1.25"}]}], "rates": {"°C": [100, 200, 300, 400], "log10_rate_constant_cm3_per_molecule_and_s": {"ωB97M-V": [-30.5, -26.9, -24.6, -22.9], "PW6B95-D3(BJ)": [-29.0, -25.8, -23.6, -22.1], "PBE0-D3(BJ)": [-28.3, -25.2, -23.2, -21.7], "r²SCAN-D4": [-28.4, -25.2, -23.2, -21.7], "CCSD(T)": [-30.6, -27.1, -24.7, -23.0], "range": [2.3, 1.9, 1.5, 1.3]}, "ωB97M-V_log10_chance_per_collision": [-21.1, -17.6, -15.3, -13.6], "ωB97M-V_limited_at_300_°C_by": "a saddle", "ωB97M-V_tunnelling_factor_at_the_highest_saddle": [1.1, 1.1, 1.0, 1.0]}, "run_times": ["search over shapes, conformers and spins, with the learned potential OrbMol-v2, 4 runs (5 to 10 atoms): 10 to 23 s each on 4 vCPUs (AMD EPYC, Intel Xeon).", "ωB97X-D3(BJ) relaxations and vibrations, and single points in four functionals, in PySCF, 4 runs (5 to 10 atoms): 24 to 106 s each on 4 vCPUs (AMD EPYC, Intel Xeon).", "search for a reaction's path, with the learned potential OrbMol-v2, 2 runs (15 atoms): 210 to 344 s each on 16 vCPUs (AMD EPYC, Intel Xeon).", "ωB97X-D3(BJ) saddle search and vibrations, and single points in four functionals, in PySCF (15 atoms): 576 s on 8 vCPUs (AMD EPYC).", "CCSD(T) in a triple-zeta basis, and MP2 in that and a quadruple-zeta one, in PySCF (15 atoms): 694 s on 16 vCPUs (AMD EPYC).", "CCSD(T) in a triple-zeta basis, and MP2 in that and a quadruple-zeta one, in PySCF, 4 runs (5 to 10 atoms): 32 to 158 s each on 4 vCPUs (AMD EPYC, Intel Xeon)."]}